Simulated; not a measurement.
{"property": "migration barrier, by several methods", "host": "GaP", "host_structure": "zinc-blende", "defect": "interstitial Ru", "charge": 0, "unpaired_electrons": 2, "definition": "The highest point of the lowest path that was found on which the guest can travel without end in at least one direction, counted from the defect's lowest form (a form is a relaxed local minimum), at a fixed charge and spin. As for diffusion in equilibrium, the path needn't pass through that form, though a guest that starts there has to get out of it first. The guest may take a host atom's site while that atom stays beside it (within 3.3 Å for the lowest form, unless the path has a lower one, and about 4.7 Å on the way, or 0.3 Å more in the larger cell). It leaves out the energy to form the defect, and any trapping at others. That path is r²SCAN's, for travel in all three dimensions. A rough first look in r²SCAN tried the charges +4, +3, +2, +1 and 0, and set aside +4 and +3, for which it had no lowest form that held its carriers. This one was taken as the lowest of the rest over part of the gap. It needn't be the stable one at a given Fermi level.", "in_every_method": "The structures are r²SCAN's, in fixed supercells on the host's r²SCAN lattice, and the other methods' values are at those. A method shares the doubts of those that it builds on. There is no zero-point, thermal or spin–orbit term, and the two functionals have no added dispersion term. The number of unpaired electrons is held.", "check_against_measurements": "The measured barriers were of guests and vacancies, mostly in silicon, all under 2.1 eV, and none of a halogen. RPA+ and CCSD(T) came no nearer than r²SCAN. The search can miss a lower form or path, which no later method would mend, and a measured barrier can include trapping or be along a harder direction.", "methods": [{"method": "r²SCAN", "program": "dft", "how": "Plane-wave PAW DFT, on the host's r²SCAN lattice, with the supercell fixed and all atoms free. Forms were relaxed from many starts and joined by climbing-image elastic bands, in r²SCAN at 420 eV, in 64 sites with 2×2×2 k-points. The search then went on from its low forms and hops in 216 sites with one mean-value k-point. In all it took 155 relaxations and 99 bands in r²SCAN. r²SCAN's barrier is from single points on the deciding structures, at 520 eV with 2×2×2 k-points. Those runs were made earlier, and aren't among the times below.", "known_error": "It missed 20 measured barriers in covalent semiconductors by 0.11 eV on average (at worst 0.75 too low).", "barrier_eV": 0.85}, {"method": "HSE06", "program": "dft", "how": "r²SCAN's value, plus the change from r²SCAN to HSE06 in self-consistent single points, in 64 sites at 520 eV with 2×2×2 k-points.", "known_error": "It missed 20 measured barriers in covalent semiconductors by 0.14 eV on average (at worst 0.76 too low).", "barrier_eV": 0.91}, {"method": "RPA+ on r²SCAN's orbitals", "program": "dft", "how": "r²SCAN's value, plus the change from r²SCAN to exact exchange with random-phase correlation and a local short-range correction, evaluated once on r²SCAN's orbitals. That is for the whole cell of 64 sites at 500 eV, without the cores' correlation, at the one k-point (½, ½, 0).", "known_error": "It missed 19 measured barriers in covalent semiconductors by 0.11 eV on average (at worst 0.78 too low). Another k-point moved its change by up to 0.24 eV in a test with a small gap, and by 0.03 or less in four others.", "barrier_eV": 0.93, "each_run_with_its_scf": ["25.3 minutes on 32 vCPUs, with 25 GiB", "24.2 minutes on 32 vCPUs, with 25 GiB"]}, {"method": "RPA+ on HSE06's orbitals", "program": "dft", "how": "HSE06's value, plus the change from HSE06 to exact exchange with random-phase correlation and a local short-range correction, evaluated once on HSE06's orbitals. That is for the whole cell of 64 sites at 500 eV, without the cores' correlation, at the one k-point (½, ½, 0).", "known_error": "It missed 20 measured barriers in covalent semiconductors by 0.11 eV on average (at worst 0.77 too low). Other k-points moved its change by up to 0.05 eV in five hops in Si and Ge.", "barrier_eV": 0.93, "each_run_with_its_scf": ["35.0 minutes on 32 vCPUs, with 35 GiB", "32.5 minutes on 32 vCPUs, with 35 GiB"]}, {"method": "CCSD(T) embedded in RPA+", "program": "dft", "how": "The value in RPA+ on HSE06's orbitals, plus the change when coupled cluster with singles, doubles and perturbative triples replaces it for a region around the defect, in the same cell and at the same k-point. It keeps about 8 to 11 virtual natural orbitals for each occupied one, with an MP2 correction for more. The rest of the crystal stays in RPA+.", "known_error": "It missed 20 measured barriers in covalent semiconductors by 0.11 eV on average (at worst 0.73 too low). A larger region or more virtual orbitals moved it by up to 0.03 eV in five simple closed-shell hops.", "why_null": "It wasn't run, since a region of whole shells, with all the nearest neighbours of the atoms that change, would have over about 33 occupied orbitals, the limit that was set for these machines' memory.", "barrier_eV": null}], "structures": {"about": "r²SCAN's places in the smaller cell, in Å, of the atoms near the change, at the minimum and then at the saddle, where like atoms are paired by nearness. The saddle needn't lie beside the minimum, so the arrows needn't show a single hop, and an atom's periodic image may be nearer to the guest than the place that is shown.", "unit_cell_ang": [[5.451, 0.0, 0.0], [0.0, 5.451, 0.0], [0.0, 0.0, 5.451]], "supercell_ang": [[0.0, 0.0, 10.902], [10.902, 0.0, 0.0], [0.0, 10.902, 0.0]], "atoms": ["Ru 0.00 0.00 0.00 → -0.21 -0.63 0.64", "Ga 1.44 -1.44 1.44 → 1.72 -1.52 1.51", "P 0.00 0.00 2.73 → -0.07 0.11 2.82", "P 0.00 -2.73 -0.01 → -0.07 -2.82 -0.12", "Ga -1.44 1.44 1.44 → -1.41 1.54 1.42", "Ga 1.44 1.44 -1.44 → 1.27 1.30 -1.30", "Ga -1.44 -1.44 -1.45 → -1.40 -1.43 -1.54", "P -2.74 0.00 0.00 → -2.68 0.00 -0.01", "P 2.74 0.00 -0.01 → 2.76 -0.01 0.00", "P 0.00 2.74 0.00 → -0.02 2.80 0.00", "P 0.00 0.00 -2.74 → -0.02 -0.01 -2.80"]}, "run_times": ["r²SCAN single point, in the DFT code, 2 runs (65 atoms): 49 to 56 s each on 16 vCPUs (AMD EPYC).", "HSE06 single point, in the DFT code, 2 runs (65 atoms): 323 to 353 s each on 16 vCPUs (AMD EPYC).", "RPA+ single point on r²SCAN's orbitals, in the DFT code, 2 runs (65 atoms): 1,452 to 1,521 s each on 32 vCPUs (AMD EPYC).", "RPA+ single point on HSE06's orbitals, in the DFT code, 2 runs (65 atoms): 1,955 to 2,105 s each on 32 vCPUs (AMD EPYC)."]}